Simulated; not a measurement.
{"reaction": "Al(C2H5)3 + F → Al(C2H4)(C2H5)2 + HF", "what": "Abstraction in the gas: F takes H from C.", "about": "One reaction of two uncharged molecules in the gas. The first is a precursor for atomic layer or chemical vapour deposition, a fragment of one or the product of its earlier exchanges, and the other a co-reactant, etchant, by-product or radical that it may meet. Such reactions run where doses overlap, and are only analogues of those on a surface. The reaction was listed by rule, so the same pair may react faster in another way, and its molecules may never have been made. Each is taken as a monomer, though some, such as BH3 and many of Al's, dimerise. Formulas show which atoms are joined, and no multiple bonds.", "method": {"program": "PySCF 2.15.1, in Gaussian basis sets with density fitting. Elements beyond Kr have scalar-relativistic core potentials, and lighter ones no relativity.", "search": "The learned potential OrbMol-v2 searched each molecule's shapes, conformers and spins. It sought the path from random guesses with the bonds half made, and by drawing the free molecules together, and followed each saddle down on both sides. Isomers of one complex are taken to interconvert freely.", "structures": "The lowest few forms of each molecule and the lowest path's saddles were relaxed in ωB97X-D3(BJ), in def2-TZVP with def2-SVP on C and H. So were that path's intermediates, and the reactants' complex and the deepest one where the potential binds them by over 34 kJ/mol, in one whole spin. That functional also gave the harmonic vibrations (by finite differences), the dipoles, the Mayer bond orders and the Hirshfeld charges, whose free atoms are spherical, spin-restricted Hartree–Fock ones.", "energies": "Single points on those structures in def2-TZVPD, with no counterpoise correction. ωB97M-V is the main method, and each molecule has the spin that is lowest in it. Open shells are unrestricted, and so is a singlet saddle, pair's complex or molecule with a partly filled d shell, where ωB97X-D3(BJ) finds that lower. Those states were tested for stability only in that functional, from which the others start. The d⁰ molecules of Cr, Ru and Os were tested too, unless a doubt says otherwise, but are taken as open shells only where all four functionals prefer that by 8 kJ/mol or more, since exact exchange favours it. Other singlet molecules are restricted and untested. r²SCAN has no exact exchange, and usually puts barriers too low. Spin–orbit coupling is left out, but for the levels of free O, OH and halogen atoms, which are from separate first-order PBE0 runs in our DFT code.", "CCSD(T)": "On restricted Hartree–Fock orbitals with a frozen core, in def2-TZVPP, plus MP2's change on going to def2-QZVPP. It isn't extrapolated to a complete basis. Transition metals' outer s and p shells, and the d shells of Ga to Br and In to I, are correlated in these valence bases with no counterpoise correction, which overbinds their saddles and complexes (by up to 26 kJ/mol, or 39%, in a few tests in MP2).", "thermal_terms": "Ideal gases at 1 bar, of rigid rotors with unscaled harmonic vibrations, each in one conformer. The entropy of modes under about 100 cm⁻¹ is damped by Grimme's formula. All the methods share these terms.", "rates": "Transition-state theory from the free reactants over each saddle, with Eckart's tunnelling. That is in series with their meeting, as hard spheres 5 Å across, and with the products' parting, by detailed balance with such a meeting (or for a single product, with its falling apart at kT/h). They're forward rates, in the limit of high pressure, with any complex in a steady state. An error of 10 kJ/mol changes one eightfold at 300 °C. The shared entropies' error can be tenfold too, and isn't in the spread."}, "known_errors": ["Against measurements on small molecules, ωB97M-V missed three of our five marks. Its reaction enthalpies are off by 7 kJ/mol on average (8%) in 27 cases with no transition metal, which passed, and by 20 (24%) in 14 with one, which missed. Its 16 rates of abstraction are off threefold on average, which passed. Its 12 other rates are off twentyfold, and their changes between like cases by 106%, which missed. The worst are its only two of transition metals: Ti(NMe2)4 with NH3 is ten million times too slow, for no known reason, and Fe(CO)4 with H2, which changes spin, 20,000 times too fast. Its 20 activation energies are off by 7 kJ/mol (42%), which missed. In that order CCSD(T), which lacks that Ti case, is off by 6%, 16%, elevenfold, eightfold and 21%. Four more cases have no calculated rate. Nearly all the rates are of silanes and germanes, and none is of Mo, W, Ru, Rh or Ir, nor of an exchange between centres, a silylation, an addition to an oxo or a transfer of O.", "In 47 random cases with a rate, most of them small, a separate search from other random starts gave one over ten times higher in 1 (2%), by 300,000 times, and over ten times lower in 2.", "DFT refines only the potential's lowest saddle for a stage, unless that fails. "], "molecules": {"Al(C2H5)3": {"spin": "singlet", "reacting_bonds": ["C–H 1.10 Å, order 0.96"], "charges_e": ["Al +0.57", "C -0.12"], "dipole_D": 0.0, "symmetry_number": 3}, "F": {"spin": "doublet", "dipole_D": 0.0, "symmetry_number": 1}, "Al(C2H4)(C2H5)2": {"spin": "doublet", "charges_e": ["Al +0.48"], "dipole_D": 0.46, "symmetry_number": 2}, "HF": {"spin": "singlet", "reacting_bonds": ["F–H 0.93 Å, order 0.97"], "charges_e": ["F -0.22"], "dipole_D": 1.9, "symmetry_number": 1}}, "reaction_enthalpy_at_298_K_kJ_mol": {"ωB97M-V": -200.9, "PW6B95-D3(BJ)": -210.3, "PBE0-D3(BJ)": -204.9, "r²SCAN-D4": -215.4, "CCSD(T)": -204.0, "range": "14.5 kJ/mol, 7% of their mean size", "signs": "agree"}, "of_which_zero_point_kJ_mol": -7.5, "reaction_entropy_at_298_K_J_mol_K": 10.1, "ωB97M-V_reaction_free_energy_at_1_bar_kJ_mol": {"100 °C": -205.2, "200 °C": -207.3, "300 °C": -209.5, "400 °C": -211.9}, "paths": [{"whole_spin": "doublet", "tries": 88, "path": "The lowest found. A lower one may exist.", "stages": [{"no_saddle_in_DFT": "On the potential the free reactants can fall together into the products' complex with no barrier. ωB97X-D3(BJ) single points at 19 places on that approach, from +6 to -191 kJ/mol over those molecules in their lowest spins, rise by 4 kJ/mol, so there may be a barrier of up to about that, but a search from their top found no saddle of this reaction."}], "lowest_complexes_found": [{"what": "the reactants' complex", "enthalpy_over_the_free_reactants_at_298_K_kJ_mol": {"ωB97M-V": -386.8, "PW6B95-D3(BJ)": -396.1, "PBE0-D3(BJ)": -386.6, "r²SCAN-D4": -414.7, "range": "28.1 kJ/mol, 7% of their mean size", "signs": "agree"}, "entropy_at_298_K_J_mol_K": -107.5, "parting": ["C–H 1.10 Å, order 0.96"], "forming": ["F–H 2.88 Å, order 0.00"], "other_bonds_between_the_two": ["Al–F 1.68 Å, order 1.02"], "charge_on_the_first_reactants_atoms_e": 0.33, "spin_on_them": 0.98}]}], "rates": {"no_saddle": "The methods enter only by the reaction's free energy, so their agreement says nothing of the rate's error.", "°C": [100, 200, 300, 400], "log10_rate_constant_cm3_per_molecule_and_s": {"hard spheres": [-9.3, -9.2, -9.2, -9.1]}, "ωB97M-V_log10_chance_per_collision": [0.0, 0.0, 0.0, 0.0], "ωB97M-V_limited_at_300_°C_by": "the reactants' meeting, so this is only a ceiling, and the need to line up can make the real rate far lower"}, "doubts": ["Some of these results are doubtful; see the notes after them."], "notes_on_the_results": {"doubts": ["A stage of the doublet path has no saddle in DFT, and its rate takes that stage to be no bottleneck.", "At 100 °C and 1 bar a complex's free energy in ωB97M-V is 141 kJ/mol under both the free reactants' and the products'. So once collisions have cooled it the pair can be held there, and the products may come far more slowly than this rate, which counts only free reactants."]}, "run_times": ["search over shapes, conformers and spins, with the learned potential OrbMol-v2, 3 runs (2 to 22 atoms): 12 to 98 s each on 4 vCPUs (AMD EPYC).", "ωB97X-D3(BJ) relaxations and vibrations, and single points in four functionals, in PySCF, 2 runs (21 to 22 atoms): 856 to 1,233 s each on 8 vCPUs (AMD EPYC, Intel Xeon).", "ωB97X-D3(BJ) relaxations and vibrations, and single points in four functionals, in PySCF, 2 runs (1 to 2 atoms): 7 to 10 s each on 4 vCPUs (AMD EPYC, Intel Xeon).", "search for a reaction's path, with the learned potential OrbMol-v2 (23 atoms): 587 s on 16 vCPUs (AMD EPYC).", "ωB97X-D3(BJ) single points along a path, and a saddle search from its top, in PySCF (23 atoms): 2,065 s on 8 vCPUs (AMD EPYC).", "ωB97X-D3(BJ) relaxation of a complex, its vibrations, and single points in four functionals, in PySCF (23 atoms): 2,034 s on 8 vCPUs (AMD EPYC).", "CCSD(T) in a triple-zeta basis, and MP2 in that and a quadruple-zeta one, in PySCF, 2 runs (21 to 22 atoms): 1,993 to 12,294 s each on 32 vCPUs (AMD EPYC).", "CCSD(T) in a triple-zeta basis, and MP2 in that and a quadruple-zeta one, in PySCF, 2 runs (1 to 2 atoms): 4 to 5 s each on 4 vCPUs (AMD EPYC, Intel Xeon)."]}